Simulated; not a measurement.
{"property": "how strain changes a point defect's energies", "host": "4H-SiC", "formula": "SiC", "defect": "O on a site of C", "symbol": "O_C", "method": "Plane-wave PAW DFT, in a supercell of 400 sites with one k-point at Γ, Gaussian smearing of 0.01 eV and no symmetry, at 0 K and without vibrations, dispersion or spin–orbit coupling. Each charge starts from its own lowest site, structure and spin, which a search of many sites, rebonded shapes and random moves had found in r²SCAN and HSE06, without strain and with an older build. HSE06 relaxed the atoms to 0.005 eV/Å without strain, and to 0.01 at each strain of the series. DD-r²SCAN and r²SCAN each moved the atoms again, without strain. Each method has its own lattice and elastic constants, and its cutoff's middle is 510 eV in HSE06, 570 eV in DD-r²SCAN and 570 eV in r²SCAN. DD-r²SCAN is a dielectric-dependent global hybrid on r²SCAN, whose 15.1% of exact exchange is the inverse of r²SCAN's optical permittivity. G₀W₀ gives only the slope of the host's gap, on r²SCAN's orbitals and lattice and among 6×6×2 k-points. Each relaxed cell was searched for lower electronic states, with an open shell's net spin held. A strained one starts from the unstrained structure and magnetic order, so another form may come lower under strain. Dipoles come from the stress less the perfect supercell's, averaged over the defect's own symmetry. Charged formation energies have Kumagai and Oba's correction, with r²SCAN's static permittivity and its slope in the strain. Their dipoles take the band edge's own slope, in place of the program's estimated offset.", "known_error": "Against measurements, and as a share of their mean size, HSE06 missed the volumes of 12 dopants in Si, Ge, GaAs and diamond by 20% on average, the pressure shifts of 16 levels in Si, Ge, GaAs and InP by 19%, and the traceless dipoles of 6 defects in Si and diamond by 26%, with every clear sign right. Most of those levels' shifts are largely the band's own. No other host was checked, and so no oxide or nitride.", "definitions": "Strain and stress are positive in tension. The conventional cell's a lies along x and its b in the plane of x and y, and tensors are listed as xx, yy, zz, yz, xz and xy. The elastic dipole is minus the formation energy's slope in the strain, with the atoms' chemical potentials fixed. The relaxation volume is that energy's slope in the pressure, where 1 Å³ is 6.24 meV/GPa. It's the crystal's change of volume at a fixed number of sites. An atom's listed neighbours are only its nearest, and may leave out bonds that are over about a tenth longer. A charged defect's values depend on where its electrons go, and have the Fermi level tied to the valence band's top unless they name the conduction band. Where a strain splits either edge, dipoles and slopes take its mean, while the series takes the highest valence state and the lowest conduction one. Under biaxial strain the crystal is a film on the named plane with a free face, and under uniaxial stress a bar along the named direction with free sides, both by linear elasticity. Slopes are for the printed orientation under each equivalent plane or direction. The series takes at each sign the one that lowers the energy most, as if the defect could turn. Each charge is oriented and turned by itself, so the difference of two charges' printed slopes needn't be a level's. The values hold only for the printed form and its copies under the host's symmetry. Any form on an unlike site or along an unlike bond (basal instead of along c, or the reverse) wasn't strained, though it can lie close in energy and have slopes of the other sign.", "notes": [], "host_crystal": {"space_group": "P6_3mc", "a_b_c_Å": {"HSE06": [3.073, 3.073, 10.056], "DD-r²SCAN": [3.069, 3.069, 10.048], "r²SCAN": [3.078, 3.078, 10.077]}, "volume_per_atom_Å3": {"HSE06": 10.28, "DD-r²SCAN": 10.25, "r²SCAN": 10.33}, "bulk_modulus_GPa": {"HSE06": 232, "DD-r²SCAN": 235, "r²SCAN": 227}, "elastic_constants_in_HSE06_GPa": {"C11": 528, "C12": 115, "C13": 57, "C33": 577, "C44": 171, "C66": 207}, "band_gap_eV": {"HSE06": 3.15, "DD-r²SCAN": 3.51, "r²SCAN": 2.61}, "gap_under_pressure_meV_per_GPa": {"HSE06": 2.3, "DD-r²SCAN": 3.0, "r²SCAN": 2.3, "G₀W₀": 4.4}, "dipole_to_add_per_unit_charge_for_the_conduction_band_in_HSE06_eV": [-2.6, -2.6, 6.8, 0.0, 0.0, 0.0]}, "states": [{"charge": 2, "net_spin_μB": 0, "structure_in_HSE06": {"point_group_within_0.1_Å": "3m", "in_words": "One O has 4 Si at 1.99 to 2.02 Å, and lies on a site of C, which in the perfect crystal has 4 neighbours at a mean 1.88 Å.", "nearest_atoms_Å": ["O 0.00 0.00 0.00", "Si 1.63 0.94 0.66", "Si -1.63 0.94 0.66", "Si 0.00 -1.88 0.66", "Si 0.00 0.00 -2.02"]}, "Bader_charges_and_volumes_in_HSE06": "O -1.69 e and 13.1 Å³; the perfect host's C -2.87 e and 16.3 Å³; the perfect host's Si +2.87 e and 4.3 Å³", "elastic_dipole_eV": {"HSE06": [1.0, 1.0, -8.3, 0.0, 0.0, 0.0], "DD-r²SCAN": [0.8, 0.8, -8.5, 0.0, 0.0, 0.0], "r²SCAN": [1.5, 1.5, -7.9, 0.0, 0.0, 0.0]}, "relaxation_volume_Å3": {"HSE06": -1.5, "DD-r²SCAN": -1.6, "r²SCAN": -1.2}, "relaxation_volume_with_the_Fermi_level_at_the_conduction_band_Å3": {"HSE06": -0.7, "DD-r²SCAN": -0.6, "r²SCAN": -0.5}, "slopes_of_the_formation_energy": {"meV_per_%_of_biaxial_strain": {"(0 0 1)": {"HSE06": -37, "DD-r²SCAN": -32, "r²SCAN": -43}}, "meV_per_%_of_strain_under_uniaxial_stress": {"[1 0 0], [1 1 0], [0 1 0]": {"HSE06": -15, "DD-r²SCAN": -13, "r²SCAN": -17}}}}, {"charge": 1, "net_spin_μB": 1, "structure_in_HSE06": {"point_group_within_0.04_Å": "m", "in_words": "One O has 3 Si at 1.83 to 1.85 Å, and lies 0.43 Å from a site of C, which in the perfect crystal has 4 neighbours at a mean 1.88 Å. The largest moments, in μB, are 0.35 on Si.", "nearest_atoms_Å": ["O 0.00 0.00 0.00", "Si -0.29 0.17 -1.80", "Si 1.28 1.08 0.78", "Si -0.30 -1.65 0.78", "Si -2.11 1.22 0.90"]}, "Bader_charges_and_volumes_in_HSE06": "O -1.74 e and 12.6 Å³", "elastic_dipole_eV": {"HSE06": [7.7, 2.2, -4.5, 2.2, -3.8, -4.7], "DD-r²SCAN": [8.2, 2.2, -4.6, 2.4, -4.2, -5.2], "r²SCAN": [8.0, 2.5, -4.4, 2.2, -3.8, -4.7]}, "relaxation_volume_Å3": {"HSE06": 1.2, "DD-r²SCAN": 1.3, "r²SCAN": 1.4}, "relaxation_volume_with_the_Fermi_level_at_the_conduction_band_Å3": {"HSE06": 1.6, "DD-r²SCAN": 1.8, "r²SCAN": 1.8}, "slopes_of_the_formation_energy": {"meV_per_%_of_biaxial_strain": {"(0 0 1)": {"HSE06": -108, "DD-r²SCAN": -113, "r²SCAN": -112}}, "meV_per_%_of_strain_under_uniaxial_stress": {"[1 0 0], [0 1 0]": {"HSE06": -76, "DD-r²SCAN": -81, "r²SCAN": -78}, "[1 1 0]": {"HSE06": 23, "DD-r²SCAN": 27, "r²SCAN": 21}}}}, {"charge": 0, "net_spin_μB": 0, "structure_in_HSE06": {"point_group_within_0.1_Å": "m", "in_words": "One O has 2 Si at 1.67 Å, and lies 0.71 Å from a site of C, which in the perfect crystal has 4 neighbours at a mean 1.88 Å.", "nearest_atoms_Å": ["O 0.00 0.00 0.00", "Si -1.18 0.68 0.97", "Si 0.38 -0.22 -1.61"]}, "Bader_charges_and_volumes_in_HSE06": "O -1.72 e and 11.6 Å³", "elastic_dipole_eV": {"HSE06": [7.5, -3.4, 6.6, -3.1, 5.4, -9.5], "DD-r²SCAN": [8.0, -3.4, 6.9, -3.2, 5.6, -9.8], "r²SCAN": [7.9, -2.8, 6.8, -3.1, 5.4, -9.2]}, "relaxation_volume_Å3": {"HSE06": 2.5, "DD-r²SCAN": 2.6, "r²SCAN": 2.8}, "slopes_of_the_formation_energy": {"meV_per_%_of_biaxial_strain": {"(0 0 1)": {"HSE06": -28, "DD-r²SCAN": -34, "r²SCAN": -39}}, "meV_per_%_of_strain_under_uniaxial_stress": {"[1 0 0], [0 1 0]": {"HSE06": -77, "DD-r²SCAN": -82, "r²SCAN": -79}, "[1 1 0]": {"HSE06": 121, "DD-r²SCAN": 123, "r²SCAN": 113}}}}], "levels": [{"transition": "(+2/+1)", "above_the_valence_band_eV": {"HSE06": 2.07, "DD-r²SCAN": 2.17, "r²SCAN": 1.62}, "growth_of_its_distance_from_the_valence_band_meV_per_GPa": {"HSE06": 17, "DD-r²SCAN": 18, "r²SCAN": 16}, "growth_of_its_distance_from_the_conduction_band_meV_per_GPa": {"HSE06": -14, "DD-r²SCAN": -15, "r²SCAN": -14}}, {"transition": "(+1/0)", "notes": ["These charges' lowest forms are different centres, on unlike sites. So this level and its shifts hold only if the defect can move from one to the other."], "above_the_valence_band_eV": {"HSE06": 2.32, "DD-r²SCAN": 2.51, "r²SCAN": 1.95}, "growth_of_its_distance_from_the_valence_band_meV_per_GPa": {"HSE06": 8, "DD-r²SCAN": 8, "r²SCAN": 9}, "growth_of_its_distance_from_the_conduction_band_meV_per_GPa": {"HSE06": -6, "DD-r²SCAN": -5, "r²SCAN": -7}}], "agreement_of_the_methods": "Each of the defect's volumes and slopes has 3 methods. Of the 17 that aren't close to zero, they agree on every sign, and their range is a median 12% of the largest size. They agree on the order of the charges' volumes.", "series_in_HSE06": {"hydrostatic_pressure": {"volume_change_%": [-1.5, 0.0, 1.5], "pressure_GPa": [3.6, 0.0, -3.38], "band_gap_eV": [3.153, 3.146, 3.138], "charge_+2": {"change_in_formation_energy_meV": [-33, 0, 31], "the_same_at_the_conduction_band_meV": [-19, 0, 15], "mean_distance_from_O_to_its_4_nearest_Si_Å": [1.988, 2.001, 2.014]}, "charge_+1": {"change_in_formation_energy_meV": [26, 0, -27], "the_same_at_the_conduction_band_meV": [33, 0, -35], "mean_distance_from_O_to_its_3_nearest_Si_Å": [1.835, 1.841, 1.849]}, "charge_0": {"change_in_formation_energy_meV": [52, 0, -56], "mean_distance_from_O_to_its_2_nearest_Si_Å": [1.671, 1.672, 1.674]}, "(+2/+1)_above_the_valence_band_eV": [2.124, 2.065, 2.007], "(+1/0)_between_different_centres_above_the_valence_band_eV": [2.348, 2.322, 2.294]}, "biaxial_strain_on_(0 0 1)": {"strain_%": [-2.0, -1.0, 0.0, 1.0, 2.0], "stress_GPa": [-13.7, -6.58, 0.0, 6.06, 11.62], "volume_change_per_unit_strain": 1.8, "band_gap_eV": [2.986, 3.073, 3.146, 3.145, 3.042], "rise_of_the_valence_top_beyond_its_mean_slope_meV": [13, 3, 0, 64, 161], "charge_+2": {"change_in_formation_energy_meV": [72, 36, 0, 80, 212], "the_same_at_the_conduction_band_meV": [-249, -110, 0, 78, 4], "mean_distance_from_O_to_its_4_nearest_Si_Å": [1.976, 1.987, 2.001, 2.016, 2.033]}, "charge_+1": {"change_in_formation_energy_meV": [189, 102, 0, -54, -90], "the_same_at_the_conduction_band_meV": [29, 29, 0, -55, -194], "mean_distance_from_O_to_its_3_nearest_Si_Å": [1.834, 1.837, 1.841, 1.847, 1.853]}, "charge_0": {"change_in_formation_energy_meV": [-8, 13, 0, -43, -115], "mean_distance_from_O_to_its_2_nearest_Si_Å": [1.674, 1.673, 1.672, 1.672, 1.672]}, "(+2/+1)_above_the_valence_band_eV": [2.183, 2.132, 2.065, 1.931, 1.764], "(+1/0)_between_different_centres_above_the_valence_band_eV": [2.126, 2.233, 2.322, 2.333, 2.297], "notes": ["At -2%, the two levels of the charge +1 are in reverse order, so these forms give it no stable range there, though another of its centres might."]}, "uniaxial_stress_along_[1 0 0]_unless_another_is_named": {"strain_%": [-1.0, 0.0, 1.0], "stress_GPa": [-5.12, 0.0, 4.87], "volume_change_per_unit_strain": 0.71, "band_gap_eV": [3.04, 3.146, 3.069], "rise_of_the_valence_top_beyond_its_mean_slope_meV": [55, 0, 50], "charge_+2": {"change_in_formation_energy_meV": [120, 0, 80], "the_same_at_the_conduction_band_meV": [-93, 0, -74], "mean_distance_from_O_to_its_4_nearest_Si_Å": [1.995, 2.001, 2.007]}, "charge_+1": {"direction": ["[1 1 0]", null, "[1 0 0]"], "change_in_formation_energy_meV": [29, 0, -35], "the_same_at_the_conduction_band_meV": [-77, 0, -112], "mean_distance_from_O_to_its_3_nearest_Si_Å": [1.833, 1.841, 1.84]}, "charge_0": {"direction": ["[1 1 0]", null, "[1 0 0]"], "change_in_formation_energy_meV": [-129, 0, -85], "mean_distance_from_O_to_its_2_nearest_Si_Å": [1.671, 1.672, 1.673]}, "(+2/+1)_above_the_valence_band_eV": [1.974, 2.065, 1.951], "(+1/0)_between_different_centres_above_the_valence_band_eV": [2.165, 2.322, 2.272]}}, "run_times": ["HSE06 relaxation and search for lower states of the perfect supercell, in the DFT code (400 atoms): 40 s on one H200.", "HSE06 relaxation and search for lower states, in the DFT code, 3 runs (400 atoms): 39 to 46 s each on one H200.", "HSE06 relaxations and searches for lower states under strain of the perfect supercell, in the DFT code, 2 runs (400 atoms): 72 to 78 s each on one H200.", "HSE06 relaxations and searches for lower states under strain of the perfect supercell, in the DFT code, 2 runs (400 atoms): 73 to 140 s each on one H100.", "HSE06 relaxations and searches for lower states under strain, in the DFT code, 3 runs (400 atoms): 265 to 306 s each on one H100.", "DD-r²SCAN relaxation and search for lower states of the perfect supercell, in the DFT code (400 atoms): 55 s on one H200.", "DD-r²SCAN relaxation and search for lower states, in the DFT code, 3 runs (400 atoms): 50 to 66 s each on one H200.", "r²SCAN relaxation and search for lower states of the perfect supercell, in the DFT code (400 atoms): 135 s on 16 vCPUs (AMD EPYC).", "r²SCAN relaxation and search for lower states, in the DFT code, 3 runs (400 atoms): 108 to 153 s each on 16 vCPUs (AMD EPYC)."]}